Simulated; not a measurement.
{"formula": "BaAgZrF7", "space_group": "Pnma", "property": "effective masses", "method": {"name": "r²SCAN without spin–orbit coupling or phonons, as the bare bands' conductivity masses, averaged over each edge's carriers at 300 K", "program": "The DFT code and BoltzTraP2 26.3.1", "known_error": "We have no test on bands as narrow as its holes', whose masses depend strongly on the functional, and whose real carriers often hop as small polarons, while in our tests the electrons' masses of 12 semiconductors were 8% off HSE06's."}, "notes": ["A carrier's mass is the harmonic mean over directions.", "The distance to the next band is the least at one k-point, among the states within 0.1 eV of the edge.", "A density-of-states mass gives the effective density of states at 300 K, and can lie under the conductivity mass where a band isn't parabolic.", "Values are capped at 50 mₑ. A heavier mass is only rough, and the interpolation's noise can make it far too light.", "Coordinates of k are in the reciprocal axes of the conventional cell.", "The remaining notes are on the crystal's structure and ground state.", "r²SCAN puts Cu's and Ag's filled d levels too high, so such a compound's gap is typically 1 to 2 eV too narrow, and can close."], "caution": "Some of these results are doubtful; see the notes after them.", "values": {"electron_mass_mₑ": 0.73, "electron_masses_by_direction_mₑ": {"along b": 0.66, "along c": 0.75, "along a": 0.79}, "electron_density_of_states_mass_mₑ": 0.72, "effective_density_of_conduction_states_at_300_K_per_cm3": 1.5e+19, "conduction_bottom_at": "Γ", "distance_to_the_next_conduction_band_eV": 0.4, "hole_mass_mₑ": 37, "hole_masses_by_direction_mₑ": {"along b": 17, "along a": "over 50", "along c": "over 50"}, "hole_density_of_states_mass_mₑ": 21, "effective_density_of_valence_states_at_300_K_per_cm3": 2.4e+21, "valence_top_at": "Γ", "distance_to_the_next_valence_band_eV": 0.0}, "structure": {"cell": {"a": 9.195, "b": 5.592, "c": 11.431}, "sites": [["Ag", "4c", 0.1321, 0.25, 0.0525], ["Ba", "4c", 0.0361, 0.25, 0.6731], ["Zr", "4c", 0.2406, 0.25, 0.357], ["F", "4c", 0.0146, 0.25, 0.3275], ["F", "8d", 0.086, 0.5199, 0.8809], ["F", "8d", 0.1622, 0.014, 0.4804], ["F", "8d", 0.2142, 0.5016, 0.2266]], "relaxed_in": "r²SCAN", "starting_structure": "a guess, made by putting other elements into another crystal's structure, and relaxing or resizing it with learned potentials"}, "ground_state": {"method": "r²SCAN", "program": "dft", "energy_above_hull_meV_per_atom": 2, "magnetic_order": "none"}, "notes_on_the_results": {"notes": ["Holes, whose edge lies at Γ: 17.0 mₑ along b, 88 along a and 99 along c, with a harmonic mean of 37.4. Their density-of-states mass, with all bands and valleys, is 21.1 mₑ. At the edge's own wavevector, the next band lies 0.03 eV lower. Among the states within 0.1 eV of the edge, that vertical distance falls to zero.", "With spin–orbit coupling the valence top is at a point near k = (0.33, 0, 0), so the holes' masses may differ from these."]}, "run_times": {"this_property": ["r²SCAN single point with band energies, 5 runs (40 atoms, 16 k-points): from 19 s (bands at 26 k-points) to 2.2 min (bands at 320 k-points) on 16 vCPUs (AMD EPYC), summing to 5.4 min.", "r²SCAN single point with band energies, 2 runs (40 atoms, 16 k-points): 27 s (bands at 1 k-point) and 31 s (bands at 4 k-points) on 4 vCPUs (AMD EPYC).", "BoltzTraP2, band interpolation and Boltzmann transport (40 atoms, 14 bands, 198 irreducible k-points): 11 s on 4 vCPUs (AMD EPYC).", "Together these used 92 vCPU-minutes."]}}